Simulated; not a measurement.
{"formula": "Ca5Bi2As", "space_group": "Pnma", "property": "magnetic ground state among collinear orders", "method": {"name": "r²SCAN+rVV10", "program": "dft", "known_error": "On insulators without a U in our tests, it told rightly whether a magnet has a net moment or is an antiferromagnet in 124 of 135, missed measured ordered moments by 0.4 μB on average, and gave an order to 9 of 22 that really have none. Its competing phases and elements may have used any of our builds. Put on one zero, their energies agreed within 0.13 meV per atom in nine of ten, but about one magnetic run in fifty ended in another state."}, "notes": ["The moments are spins alone, and a site's is that within a sphere whose radius is about 0.4 of its atom's shortest bond.", "A label such as Ca1 counts that element's sites, in the structure's order.", "The values leave out spin–orbit coupling."], "caution": "Some of these results are doubtful; see the notes after them.", "values": {"magnetic_order": "antiferromagnetic", "kind_of_order_is_decided_in_this_method": true, "net_moment_μB_per_formula_unit": 0.0, "site_moments_μB": {"Ca1": [0.06, -0.06], "Ca3": [0.04, -0.04], "Ca4": [0.06, -0.06], "Bi": [0.01, -0.01, 0.0], "As": [0.01, -0.01]}, "list_of_orders": [{"order": "the ground state's order (spins opposed in half of the Ca4–Ca4 pairs at 3.60 Å, half of the Ca3–Ca4 pairs at 3.99 Å and all of the Ca1–Ca4 pairs at 5.68 Å)", "energy_meV_per_magnetic_atom": -3.3}, {"order": "spins opposed in half of the Ca4–Ca4 pairs at 3.60 Å, half of the Ca3–Ca4 pairs at 3.99 Å and none of the Ca1–Ca4 pairs at 5.68 Å", "energy_meV_per_magnetic_atom": -3.2}, {"order": "spins opposed in half of the Ca4–Ca4 pairs at 3.60 Å, none of the Ca3–Ca4 pairs at 3.99 Å and all of the Ca1–Ca4 pairs at 5.68 Å", "energy_meV_per_magnetic_atom": -2.5}, {"order": "spins opposed in all of the Ca4–Ca4 pairs at 3.60 Å, none of the Ca3–Ca4 pairs at 3.99 Å and none of the Ca1–Ca4 pairs at 5.68 Å", "energy_meV_per_magnetic_atom": -2.3}, {"order": "parallel spins", "energy_meV_per_magnetic_atom": 0}]}, "structure": {"cell": {"a": 12.483, "b": 9.382, "c": 8.201}, "sites": [["Ca", "4c", 0.0032, 0.25, 0.0443], ["Ca", "4c", 0.2157, 0.25, 0.3339], ["Ca", "4c", 0.2947, 0.25, 0.8648], ["Ca", "8d", 0.0704, 0.0397, 0.6859], ["Bi", "8d", 0.1714, 0.5124, 0.07], ["As", "4c", 0.4845, 0.25, 0.0755]], "relaxed_in": "r²SCAN+rVV10", "starting_structure": "a guess, made by putting other elements into another crystal's structure, and relaxing or resizing it with learned potentials"}, "ground_state": {"method": "r²SCAN+rVV10", "program": "dft", "energy_above_hull_meV_per_atom": 0}, "notes_on_the_results": {"notes": ["By their coarse meshes of k-points, the list's energies can be several meV off.", "Spins are opposed in half of the Ca4–Ca4 pairs at 3.60 Å and in 1/4 of the Ca1–Ca4 pairs at 3.63 Å. Each spin is spread over several atoms or lies between them. The spin density's absolute value adds up to 0.94 μB per formula unit, and the moments within atomic spheres, without their signs, to 0.23. The state that counts as parallel spins has a net moment of 1.00 μB per formula unit.", "This is the lowest state found from 29 collinear starts. The list's distances and energies, per magnetic atom, are from rougher runs with fewer k-points, on the structure relaxed from parallel spins. With the full k-points, and relaxed only where that promised a gain, this state lies 1.7 meV per magnetic atom below parallel spins. Relaxing this order promised next to no gain, so its structure is the one to which the parallel start relaxed. Most of the moment lies outside the spheres of the atoms that count as magnetic, so these energies aren't couplings between those atoms' spins. The list leaves out the starts that lost their opposed spins, or that were compared only on other k-points, and some higher states. On the structure relaxed from parallel spins, this order lies 1.7 meV per magnetic atom below them with the full k-points, and 1.7 below them with a finer mesh. The atoms that count as magnetic here are 4/5 of the Ca.", "The ground state's band edges weren't searched for again with spin–orbit coupling, so its gap with that may be too wide.", "Another opposed order of its spins, which wasn't relaxed, may lie as low, and would have somewhat different moments and bands."]}}